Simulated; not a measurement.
{"property": "energy of a planar fault in a random alloy", "host": "Ru", "host_structure": "hcp", "alloy": "Ru(1−x)Ti(x) at x = 0.083", "fault": "midpoint of the slip by 1/3[1 -1 0 0] on (0 0 0 1)", "series": ["The midpoint of the slip by 1/3[1 -1 0 0] on (0 0 0 1) in hcp Ru(1−x)Ti(x)", "The midpoint of the slip by 1/3[1 -1 0 0] on (0 0 0 1) in hcp Ru with a guest on a twelfth of the sites of Ru"], "definition": "The energy is the excess over the same cell before it slips, for each unit of area. The midpoint lies at or near the top of the slip's barrier. It's the mean over six planes, each slipped in turn, with no atoms changing places, and so with no segregation. The alloy is taken as random, in the host's structure, and needn't be stable so.", "method": "r²SCAN, with plane waves and PAW, in a leaning periodic cell of 72 atoms with no vacuum, and one fault in its 13 Å. The cell is a special quasirandom one of our own making, with as many guests in each plane, annealed so that their pairs, and the changes in those on slipping, are near a random alloy's. Its volume and c/a and atoms were relaxed. After each slip the atoms and the cell's height relaxed again, with each atomic plane's centre held sideways. The plane waves faded out smoothly about a cutoff of 450 eV, with Gaussian smearing of 0.2 eV, and energies are taken to zero width. It was relaxed on 3×3×2 k-points, and its energy is on 6×6×4. The DFT code's search for lower electronic states ran on each final structure, on the coarser mesh, and included magnetic ones. PBEsol and RPBE repeated every slip as single points on r²SCAN's structures, at 360 and 360 eV. The structures were scaled by 0.996 for PBEsol and 1.011 for RPBE, which brings the pure host to that functional's own volume. There is no spin–orbit coupling, and no vibration or temperature. r²SCAN took 3 such cells, from different seeds, and the energy is their mean. The other methods took the first alone, and add r²SCAN's change from that to the mean. The details below are the first's.", "known_errors": "The energy of slip hasn't been checked against measurements. Denser k-meshes moved three metallic alloys' energies by about 2 mJ/m² or less, which is up to a third of a small one. Six pure metals in this short cell were within 3 mJ/m² of their own records, which is 16% for Ag. Dilute cells from different seeds can be alike, and then understate the error. ", "fault_energy_mJ_per_m2": {"r2SCAN": 828, "PBEsol": 855, "RPBE": 745}, "agreement": "The methods agree on the sign. They span 110, or 14% of their mean size.", "by_cell_r2SCAN_mJ_per_m2": [824, 827, 834], "by_slip_mJ_per_m2": {"r2SCAN": [802, 815, 840, 831, 836, 821], "PBEsol": [830, 845, 867, 857, 861, 848], "RPBE": [720, 734, 754, 746, 751, 738]}, "standard_deviation_of_single_slips_r2SCAN_mJ_per_m2": 14.1, "at_the_fault_r2SCAN": {"on_the_coarser_mesh_mJ_per_m2": 865, "expansion_along_the_normal_ang": 0.09, "bonds_across_a_plane": {"Ru–Ru": {"count": 20.2, "mean_ang": 2.668}, "Ru–Ti": {"count": 3.8, "mean_ang": 2.652}, "Ti–Ti": {"count": 0.2, "mean_ang": 2.736}}}, "before_the_slip_r2SCAN": {"a_ang": 2.712, "c_ang": 4.289, "a_over_the_host's": 1.0028, "bonds_in_the_cell": {"Ru–Ru": {"count": 361.0, "mean_ang": 2.681}, "Ru–Ti": {"count": 70.0, "mean_ang": 2.697}, "Ti–Ti": {"count": 1.0, "mean_ang": 2.823}}, "mean_bader_charges_e": {"Ru": -0.13, "Ti": 1.44}, "cell_ang": [[8.136, -4.697, 0.0], [0.0, 9.395, 0.0], [0.0, 0.0, 12.868]], "atoms_ang": ["Ru 1.330 0.783 1.079", "Ru 2.701 3.162 1.066", "Ru 4.091 0.768 1.083", "Ru 5.389 3.109 1.076", "Ru 6.781 0.782 1.081", "Ti -0.014 7.841 1.071", "Ru 1.366 5.480 1.068", "Ru 2.716 -1.562 1.082", "Ru 4.056 5.483 1.079", "Ru 5.429 -1.568 1.064", "Ru 6.783 -3.906 1.074", "Ru 0.024 3.112 1.080", "Ti 2.734 1.579 3.184", "Ru 4.075 3.934 3.209", "Ru 5.469 1.561 3.184", "Ru 6.785 3.889 3.211", "Ru -0.002 6.265 3.247", "Ru 1.371 -0.790 3.250", "Ru 2.711 6.256 3.190", "Ru 4.071 -0.807 3.236", "Ru 5.419 -3.153 3.213", "Ru 6.792 -0.776 3.203", "Ru -0.014 1.564 3.223", "Ru 1.345 3.920 3.228", "Ru 1.356 0.781 5.408", "Ru 2.686 3.142 5.392", "Ru 4.030 0.759 5.357", "Ti 5.400 3.137 5.352", "Ru 6.780 0.772 5.375", "Ru 0.009 7.819 5.355", "Ru 1.360 5.479 5.370", "Ru 2.708 -1.571 5.339", "Ru 4.060 5.506 5.364", "Ru 5.445 -1.580 5.324", "Ru 6.785 -3.906 5.358", "Ru 0.009 3.128 5.341", "Ru 2.695 1.583 7.508", "Ru 4.073 3.925 7.514", "Ru 5.456 1.578 7.539", "Ru 6.774 3.910 7.515", "Ru -0.008 6.265 7.500", "Ru 1.354 -0.773 7.512", "Ru 2.709 6.256 7.512", "Ti 4.063 -0.748 7.426", "Ru 5.415 -3.143 7.485", "Ru 6.779 -0.779 7.495", "Ru -0.021 1.581 7.509", "Ru 1.345 3.928 7.512", "Ru 1.357 0.785 9.615", "Ru 2.706 3.142 9.635", "Ru 4.059 0.772 9.663", "Ru 5.412 3.126 9.635", "Ru 6.777 0.790 9.649", "Ru 0.000 7.824 9.667", "Ru 1.361 5.485 9.640", "Ru 2.719 -1.565 9.666", "Ru 4.047 5.488 9.651", "Ti 5.476 -1.595 9.719", "Ru 6.791 -3.918 9.640", "Ru 0.027 3.121 9.660", "Ti 2.715 1.574 11.837", "Ru 4.079 3.926 11.778", "Ru 5.450 1.569 11.783", "Ru 6.776 3.911 11.781", "Ru -0.006 6.266 11.766", "Ru 1.365 -0.797 11.768", "Ru 2.713 6.271 11.800", "Ru 4.057 -0.803 11.822", "Ru 5.419 -3.148 11.816", "Ru 6.791 -0.780 11.823", "Ru -0.023 1.573 11.787", "Ru 1.337 3.925 11.789"]}, "run_times": ["r²SCAN relaxation of the perfect crystal, in the DFT code (2 atoms): 19 s on 8 vCPUs (AMD EPYC).", "r²SCAN relaxation and single point of the perfect alloy, in the DFT code, 3 runs (72 atoms): 723 to 786 s each on 16 vCPUs (AMD EPYC).", "r²SCAN relaxation and single point of the alloy, slipped on one plane, in the DFT code, 18 runs (72 atoms): 631 to 1,216 s each on 16 vCPUs (AMD EPYC).", "PBEsol search for the perfect crystal's volume, in the DFT code (2 atoms): 7 s on 8 vCPUs (AMD EPYC).", "PBEsol single points on r²SCAN's structures, in the DFT code, 7 runs (72 atoms): 203 to 301 s each on 16 vCPUs (AMD EPYC).", "RPBE search for the perfect crystal's volume, in the DFT code (2 atoms): 9 s on 8 vCPUs (AMD EPYC).", "RPBE single points on r²SCAN's structures, in the DFT code, 7 runs (72 atoms): 227 to 373 s each on 16 vCPUs (AMD EPYC)."]}